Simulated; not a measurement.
{"series": "Local modes of H_i–O_i in bixbyite Y₂O₃, by charge", "what_changes": "the charge", "about": "These values are gathered from the members' own records, and the series may have further members that aren't given here. A pair of members is compared in the methods that have both. The methods disagree on it if two put it in opposite orders, each by more than any stated margin, and it's otherwise too close to tell if one is within that margin. Signs are counted likewise. A percentage is null where the mean size is within the margin. Agreement between methods doesn't show that they're right.", "quantities": [{"quantity": "the harmonic wavenumber of the highest local vibrational mode of the defect's light atoms and their neighbours, in cm⁻¹", "methods_and_checks": ["Plane-wave PAW DFT in VASP, by finite displacements, in cells of 64 to 224 sites. Each method relaxes the defect itself, on one fixed lattice. A mode counts as local only outside the host's phonon bands, so a defect with none may still vibrate faster than one whose mode lies in a gap between them. Another method's value is for the mode that is highest in r²SCAN, though it may not be that method's own highest. It's r²SCAN's value times their ratio, which may be from a smaller cell or fewer k-points. A small v is a vacancy. For modes of H, r²SCAN passed a check against 43 measured lines, mostly stretches, in Si, Ge, III–V and II–VI compounds and oxides. Taking the anharmonic fundamental where one is given, it was 3.3% off on average and 12% at worst, and its changes between defects in one host were 15% off, with the right sign in all 61 that were over 3%. Ten of those stretches have only a harmonic value, which was 5% too high on average. With the same anharmonic shifts, HSE06 was about 4% off (mostly too high), PBEsol 6% (mostly too low) and RPBE 3%."], "members": [{"member": "-1", "note": "In r²SCAN it lies 349% above the host's phonon bands. The light atom with the largest share is H (92%), which is nearest to O at 1.00 Å and Y at 2.12 Å.", "r²SCAN": 2781.0, "HSE06": 2864.0, "PBEsol": 2331.0, "RPBE": 2600.0}, {"member": "+1", "note": "In r²SCAN it lies 436% above the host's phonon bands. The light atom with the largest share is H (94%), which is nearest to O at 0.99 Å and Y at 2.36 Å. Its form may be metastable in r²SCAN.", "r²SCAN": 3319.0, "HSE06": 3413.0, "PBEsol": 3060.0, "RPBE": 3211.0}], "agreement": {"margin": 10.0, "all methods": {"on_each_member's_sign": {"agree": 2, "disagree": 0}, "on_each_pair's_order": {"agree": 1, "disagree": 0}}, "HSE06 against r²SCAN": {"on_each_member's_sign": {"agree": 2, "disagree": 0}, "on_each_pair's_order": {"agree": 1, "disagree": 0}, "mean_difference": 88.5, "mean_absolute_difference_as_percent_of_the_mean_size": 2.9, "mean_absolute_difference_in_changes_between_members_as_percent_of_their_mean_size": 2.0}, "PBEsol against r²SCAN": {"on_each_member's_sign": {"agree": 2, "disagree": 0}, "on_each_pair's_order": {"agree": 1, "disagree": 0}, "mean_difference": -354.0, "mean_absolute_difference_as_percent_of_the_mean_size": 11.6, "mean_absolute_difference_in_changes_between_members_as_percent_of_their_mean_size": 35.5}, "RPBE against r²SCAN": {"on_each_member's_sign": {"agree": 2, "disagree": 0}, "on_each_pair's_order": {"agree": 1, "disagree": 0}, "mean_difference": -144.0, "mean_absolute_difference_as_percent_of_the_mean_size": 4.7, "mean_absolute_difference_in_changes_between_members_as_percent_of_their_mean_size": 13.6}}}]}